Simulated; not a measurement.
{"property": "how strain changes a point defect's energies", "host": "polar Hf0.5Zr0.5O2 with its cations ordered", "formula": "HfZrO4", "defect": "La on a site of Hf paired with Y on a site of Zr", "symbol": "La_Hf–Y_Zr", "method": "Plane-wave PAW DFT, in a supercell of 144 sites with one k-point away from Γ, Gaussian smearing of 0.01 eV and no symmetry, at 0 K and without vibrations, dispersion or spin–orbit coupling. Each charge starts from its own lowest site, structure and spin, which a search of many sites, rebonded shapes and random moves had found in r²SCAN and HSE06, without strain and with an older build. HSE06 relaxed the atoms to 0.005 eV/Å without strain, and to 0.01 at each strain of the series. DD-r²SCAN and r²SCAN each moved the atoms again, without strain. Each method has its own lattice and elastic constants, and its cutoff's middle is 510 eV in HSE06, 570 eV in DD-r²SCAN and 570 eV in r²SCAN. DD-r²SCAN is a dielectric-dependent global hybrid on r²SCAN, whose 20.5% of exact exchange is the inverse of r²SCAN's optical permittivity. Each relaxed cell was searched for lower electronic states. A strained one starts from the unstrained structure and magnetic order, so another form may come lower under strain. Dipoles come from the stress less the perfect supercell's, averaged over the defect's own symmetry. Charged formation energies have Kumagai and Oba's correction, with r²SCAN's static permittivity and its slope in the strain. Their dipoles take the band edge's own slope, in place of the program's estimated offset.", "known_error": "Against measurements, and as a share of their mean size, HSE06 missed the volumes of 12 dopants in Si, Ge, GaAs and diamond by 20% on average, the pressure shifts of 16 levels in Si, Ge, GaAs and InP by 19%, and the traceless dipoles of 6 defects in Si and diamond by 26%, with every clear sign right. Most of those levels' shifts are largely the band's own. No other host was checked, and so no oxide or nitride.", "definitions": "Strain and stress are positive in tension. The conventional cell's a lies along x and its b in the plane of x and y, and tensors are listed as xx, yy, zz, yz, xz and xy. The elastic dipole is minus the formation energy's slope in the strain, with the atoms' chemical potentials fixed. The relaxation volume is that energy's slope in the pressure, where 1 Å³ is 6.24 meV/GPa. It's the crystal's change of volume at a fixed number of sites. An atom's listed neighbours are only its nearest, and may leave out bonds that are over about a tenth longer. A charged defect's values depend on where its electrons go, and have the Fermi level tied to the valence band's top unless they name the conduction band. Where a strain splits either edge, dipoles and slopes take its mean, while the series takes the highest valence state and the lowest conduction one. Under biaxial strain the crystal is a film on the named plane with a free face, and under uniaxial stress a bar along the named direction with free sides, both by linear elasticity. The values hold only for the printed form and its copies under the host's symmetry. Any form on an unlike site or along an unlike bond wasn't strained, though it can lie close in energy and have slopes of the other sign.", "notes": ["At the charge -2: In the search this pair lay above its separated parts at every Fermi level, so it isn't bound, and would last only while they can't move.", "By the search it can also take the charge +1 and +2, at which it wasn't strained."], "host_crystal": {"space_group": "Pc", "a_b_c_Å": {"HSE06": [5.256, 5.046, 5.072], "DD-r²SCAN": [5.242, 5.034, 5.059], "r²SCAN": [5.265, 5.051, 5.078]}, "β_in_HSE06_degrees": 90.2, "volume_per_atom_Å3": {"HSE06": 11.21, "DD-r²SCAN": 11.13, "r²SCAN": 11.25}, "bulk_modulus_GPa": {"HSE06": 215, "DD-r²SCAN": 227, "r²SCAN": 214}, "elastic_constants_in_HSE06_GPa": {"C11": 370, "C12": 141, "C13": 105, "C22": 415, "C23": 132, "C25": 3, "C33": 406, "C35": 3, "C44": 95, "C46": -2, "C55": 88, "C66": 130}, "band_gap_eV": {"HSE06": 5.63, "DD-r²SCAN": 6.36, "r²SCAN": 4.47}, "gap_under_pressure_meV_per_GPa": {"HSE06": 10.9, "DD-r²SCAN": 13.5, "r²SCAN": 13.0}, "dipole_to_add_per_unit_charge_for_the_conduction_band_in_HSE06_eV": [-0.3, 3.6, 4.3, 0.0, 0.6, 0.0]}, "states": [{"charge": 0, "net_spin_μB": 0, "structure_in_HSE06": {"point_group_within_0.1_Å": "1", "in_words": "One Y has 7 O at 2.19 to 2.35 Å, and lies on a site of Zr, which in the perfect crystal has 7 neighbours at a mean 2.16 Å. One La has 6 O at 2.27 to 2.48 Å and 2 O at 2.68 to 2.74 Å, and lies 0.27 Å from a site of Hf, which in the perfect crystal has 7 neighbours at a mean 2.15 Å. One O lies between the sites, with 1 O at 1.45 Å, 1 Hf at 2.14 Å and 1 Zr at 2.16 Å. A site of O, which in the perfect crystal has 3 neighbours at a mean 2.11 Å, is empty, with 1 La at 1.80 Å, 1 Zr at 2.39 Å and 1 Hf at 2.54 Å from its middle. The host's other largest moves are Hf by 0.56 Å, O by 0.48 Å and O by 0.35 Å.", "nearest_atoms_Å": ["O 0.04 1.45 -1.11", "La 1.15 -0.89 -0.22", "Y -1.63 -1.14 2.34", "O -0.14 2.84 -1.49", "Hf -1.75 1.42 0.05", "Zr 1.07 1.66 -3.00", "O -0.20 -2.16 3.64", "O -0.54 0.49 1.34", "O -2.28 -0.06 4.20", "O -0.12 -2.28 1.05", "O -2.81 -2.51 0.97", "O -2.95 -2.52 3.62", "O 3.12 0.01 -1.07", "O -3.22 0.20 1.25", "O 1.94 -0.02 1.83", "O -0.37 -2.18 -1.60", "O 2.44 -2.53 -1.55", "O 2.58 -2.45 1.08"]}, "Bader_charges_and_volumes_in_HSE06": "Y +2.27 e and 11.4 Å³; La +2.20 e and 16.8 Å³; O -0.75 e and 10.4 Å³; the perfect host's Hf +2.78 e and 9.7 Å³; the perfect host's O -1.38 e and 11.9 Å³; the perfect host's Zr +2.74 e and 9.8 Å³", "elastic_dipole_eV": {"HSE06": [23.1, 27.4, 34.2, 0.0, 0.7, 1.4], "DD-r²SCAN": [24.7, 28.0, 35.0, 0.1, 0.6, 1.3], "r²SCAN": [23.6, 26.8, 33.9, 0.1, 0.6, 1.4]}, "relaxation_volume_Å3": {"HSE06": 20.9, "DD-r²SCAN": 20.7, "r²SCAN": 21.0}, "slopes_of_the_formation_energy": {"meV_per_%_of_biaxial_strain": {"(0 0 1)": {"HSE06": -305, "DD-r²SCAN": -316, "r²SCAN": -301}}, "meV_per_%_of_strain_under_uniaxial_stress": {"[1 0 0]": {"HSE06": -96, "DD-r²SCAN": -101, "r²SCAN": -97}}}}, {"charge": -2, "net_spin_μB": 0, "structure_in_HSE06": {"point_group_within_0.1_Å": "1", "in_words": "One Y has 7 O at 2.19 to 2.32 Å, and lies on a site of Zr, which in the perfect crystal has 7 neighbours at a mean 2.16 Å. One La has 7 O at 2.23 to 2.46 Å and 1 O at 2.88 Å, and lies 0.16 Å from a site of Hf, which in the perfect crystal has 7 neighbours at a mean 2.15 Å. The host's other largest moves are O by 0.33 Å and O by 0.32 Å.", "nearest_atoms_Å": ["La 1.41 0.04 -1.26", "Y -1.42 -0.04 1.26", "O -0.41 1.64 0.28", "O 0.51 1.82 -2.25", "O 0.00 -1.11 2.59", "O -3.25 1.00 0.44", "O 0.07 -1.27 0.04", "O -2.06 0.98 3.18", "O -2.59 -1.50 -0.08", "O -2.72 -1.45 2.55", "O 3.38 1.03 -2.14", "O 2.13 0.98 0.81", "O 2.67 -1.53 -2.63", "O -0.19 -1.18 -2.64", "O 2.84 -1.48 0.06"]}, "Bader_charges_and_volumes_in_HSE06": "Y +2.27 e and 11.4 Å³; La +2.18 e and 15.9 Å³", "elastic_dipole_eV": {"HSE06": [22.0, 35.0, 33.0, -5.0, 0.0, 0.0], "DD-r²SCAN": [24.0, 36.7, 34.6, -5.2, -0.1, -0.1], "r²SCAN": [22.5, 34.7, 33.2, -4.9, -0.1, -0.1]}, "relaxation_volume_Å3": {"HSE06": 21.9, "DD-r²SCAN": 22.2, "r²SCAN": 22.2}, "relaxation_volume_with_the_Fermi_level_at_the_conduction_band_Å3": {"HSE06": 18.4, "DD-r²SCAN": 17.9, "r²SCAN": 18.1}, "slopes_of_the_formation_energy": {"meV_per_%_of_biaxial_strain": {"(0 0 1)": {"HSE06": -378, "DD-r²SCAN": -399, "r²SCAN": -372}}, "meV_per_%_of_strain_under_uniaxial_stress": {"[1 0 0]": {"HSE06": -65, "DD-r²SCAN": -68, "r²SCAN": -63}}}}], "levels": [{"transition": "(0/-2)", "above_the_valence_band_eV": {"HSE06": 1.08, "DD-r²SCAN": 1.36, "r²SCAN": 0.26}, "growth_of_its_distance_from_the_valence_band_meV_per_GPa": {"HSE06": 3, "DD-r²SCAN": 5, "r²SCAN": 4}, "growth_of_its_distance_from_the_conduction_band_meV_per_GPa": {"HSE06": 8, "DD-r²SCAN": 9, "r²SCAN": 9}}], "agreement_of_the_methods": "Each of the defect's volumes and slopes has 3 methods. Of the 9 that aren't close to zero, they agree on every sign, and their range is a median 5% of the largest size. They agree on the order of the charges' volumes.", "series_in_HSE06": {"hydrostatic_pressure": {"volume_change_%": [-1.5, 0.0, 1.5], "pressure_GPa": [3.38, 0.0, -3.06], "band_gap_eV": [5.668, 5.627, 5.598], "charge_0": {"change_in_formation_energy_meV": [426, 0, -415], "mean_distance_from_Y_to_its_7_nearest_O_Å": [2.25, 2.263, 2.277], "mean_distance_from_La_to_its_6_nearest_O_Å": [2.382, 2.389, 2.396]}, "charge_-2": {"change_in_formation_energy_meV": [457, 0, -432], "mean_distance_from_Y_to_its_7_nearest_O_Å": [2.254, 2.266, 2.279], "mean_distance_from_La_to_its_7_nearest_O_Å": [2.36, 2.372, 2.385]}, "(0/-2)_above_the_valence_band_eV": [1.099, 1.083, 1.074]}, "biaxial_strain_on_(0 0 1)": {"strain_%": [-2.0, -1.0, 0.0, 1.0, 2.0], "stress_GPa": [-10.21, -4.89, 0.0, 4.36, 8.01], "volume_change_per_unit_strain": 1.42, "band_gap_eV": [5.648, 5.638, 5.627, 5.625, 5.643], "rise_of_the_valence_top_beyond_its_mean_slope_meV": [0, -1, 0, -4, -19], "charge_0": {"change_in_formation_energy_meV": [613, 307, 0, -299, -581], "mean_distance_from_Y_to_its_7_nearest_O_Å": [2.241, 2.252, 2.263, 2.276, 2.29], "mean_distance_from_La_to_its_6_nearest_O_Å": [2.377, 2.383, 2.389, 2.396, 2.402]}, "charge_-2": {"change_in_formation_energy_meV": [755, 383, 0, -370, -702], "mean_distance_from_Y_to_its_7_nearest_O_Å": [2.245, 2.256, 2.266, 2.277, 2.289], "mean_distance_from_La_to_its_7_nearest_O_Å": [2.355, 2.363, 2.372, 2.383, 2.394]}, "(0/-2)_above_the_valence_band_eV": [1.154, 1.121, 1.083, 1.048, 1.023]}, "uniaxial_stress_along_[1 0 0]": {"strain_%": [-1.0, 0.0, 1.0], "stress_GPa": [-3.24, 0.0, 2.98], "volume_change_per_unit_strain": 0.55, "band_gap_eV": [5.607, 5.627, 5.648], "charge_0": {"change_in_formation_energy_meV": [98, 0, -93], "mean_distance_from_Y_to_its_7_nearest_O_Å": [2.26, 2.263, 2.267], "mean_distance_from_La_to_its_6_nearest_O_Å": [2.386, 2.389, 2.392]}, "charge_-2": {"change_in_formation_energy_meV": [67, 0, -63], "mean_distance_from_Y_to_its_7_nearest_O_Å": [2.262, 2.266, 2.27], "mean_distance_from_La_to_its_7_nearest_O_Å": [2.368, 2.372, 2.376]}, "(0/-2)_above_the_valence_band_eV": [1.068, 1.083, 1.098]}}, "run_times": ["HSE06 relaxation and search for lower states of the perfect supercell, in the DFT code (144 atoms): 38 s on one H100.", "HSE06 relaxation and search for lower states, in the DFT code, 2 runs (144 atoms): 40 to 48 s each on one H100.", "HSE06 relaxations and searches for lower states under strain of the perfect supercell, in the DFT code, 2 runs (144 atoms): 71 to 140 s each on one H200.", "HSE06 relaxations and searches for lower states under strain of the perfect supercell, in the DFT code (144 atoms): 72 s on one H100.", "HSE06 relaxations and searches for lower states under strain, in the DFT code, 2 runs (144 atoms): 271 to 276 s each on one H100.", "DD-r²SCAN relaxation and search for lower states of the perfect supercell, in the DFT code (144 atoms): 51 s on one H100.", "DD-r²SCAN relaxation and search for lower states, in the DFT code, 2 runs (144 atoms): 50 to 54 s each on one H100.", "r²SCAN relaxation and search for lower states of the perfect supercell, in the DFT code (144 atoms): 185 s on 8 vCPUs (AMD EPYC).", "r²SCAN relaxation and search for lower states, in the DFT code, 2 runs (144 atoms): 369 to 396 s each on 8 vCPUs (AMD EPYC 9755)."]}